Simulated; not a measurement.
{"property": "how strain changes a point defect's energies", "host": "wurtzite AlN", "formula": "AlN", "defect": "Ga on a site of Al paired with a vacancy of N", "symbol": "Ga_Al–v_N", "method": "Plane-wave PAW DFT, in a supercell of 300 sites with one k-point at Γ, Gaussian smearing of 0.01 eV and no symmetry, at 0 K and without vibrations, dispersion or spin–orbit coupling. Each charge starts from its own lowest site, structure and spin, which a search of many sites, rebonded shapes and random moves had found in r²SCAN and HSE06, without strain and with an older build. HSE06 relaxed the atoms to 0.005 eV/Å without strain, and to 0.01 at each strain of the series. DD-r²SCAN and r²SCAN each moved the atoms again, without strain. Each method has its own lattice and elastic constants, and its cutoff's middle is 510 eV in HSE06, 570 eV in DD-r²SCAN and 570 eV in r²SCAN. DD-r²SCAN is a dielectric-dependent global hybrid on r²SCAN, whose 23.6% of exact exchange is the inverse of r²SCAN's optical permittivity. G₀W₀ gives only the slope of the host's gap, on r²SCAN's orbitals and lattice and among 6×6×2 k-points, and warned that its gap or screening isn't converged. Each relaxed cell was searched for lower electronic states, with an open shell's net spin held. A strained one starts from the unstrained structure and magnetic order, so another form may come lower under strain. Dipoles come from the stress less the perfect supercell's, averaged over the defect's own symmetry. Charged formation energies have Kumagai and Oba's correction, with r²SCAN's static permittivity and its slope in the strain. Their dipoles take the band edge's own slope, in place of the program's estimated offset.", "known_error": "Against measurements, and as a share of their mean size, HSE06 missed the volumes of 12 dopants in Si, Ge, GaAs and diamond by 20% on average, the pressure shifts of 16 levels in Si, Ge, GaAs and InP by 19%, and the traceless dipoles of 6 defects in Si and diamond by 26%, with every clear sign right. Most of those levels' shifts are largely the band's own. No other host was checked, and so no oxide or nitride.", "definitions": "Strain and stress are positive in tension. The conventional cell's a lies along x and its b in the plane of x and y, and tensors are listed as xx, yy, zz, yz, xz and xy. The elastic dipole is minus the formation energy's slope in the strain, with the atoms' chemical potentials fixed. The relaxation volume is that energy's slope in the pressure, where 1 Å³ is 6.24 meV/GPa. It's the crystal's change of volume at a fixed number of sites. An atom's listed neighbours are only its nearest, and may leave out bonds that are over about a tenth longer. So these volumes and the series leave out the new site that a vacancy's atom may take elsewhere, which its formation volume and enthalpy would include. A charged defect's values depend on where its electrons go, and have the Fermi level tied to the valence band's top unless they name the conduction band. Where a strain splits either edge, dipoles and slopes take its mean, while the series takes the highest valence state and the lowest conduction one. Under biaxial strain the crystal is a film on the named plane with a free face, and under uniaxial stress a bar along the named direction with free sides, both by linear elasticity. Slopes are for the printed orientation under each equivalent plane or direction. The series takes at each sign the one that lowers the energy most, as if the defect could turn. Each charge is oriented and turned by itself, so the difference of two charges' printed slopes needn't be a level's. The values hold only for the printed form and its copies under the host's symmetry. Any form on an unlike site or along an unlike bond (basal instead of along c, or the reverse) wasn't strained, though it can lie close in energy and have slopes of the other sign.", "notes": ["By the search it can also take the charge -2, +2 and +3, at which it wasn't strained."], "host_crystal": {"space_group": "P6_3mc", "a_b_c_Å": {"HSE06": [3.105, 3.105, 4.968], "DD-r²SCAN": [3.094, 3.094, 4.951], "r²SCAN": [3.107, 3.107, 4.979]}, "volume_per_atom_Å3": {"HSE06": 10.37, "DD-r²SCAN": 10.26, "r²SCAN": 10.41}, "bulk_modulus_GPa": {"HSE06": 212, "DD-r²SCAN": 220, "r²SCAN": 210}, "elastic_constants_in_HSE06_GPa": {"C11": 406, "C12": 140, "C13": 110, "C33": 381, "C44": 123, "C66": 133}, "band_gap_eV": {"HSE06": 5.62, "DD-r²SCAN": 6.79, "r²SCAN": 4.91}, "gap_under_pressure_meV_per_GPa": {"HSE06": 43.7, "DD-r²SCAN": 43.8, "r²SCAN": 42.1, "G₀W₀": 47.5}, "dipole_to_add_per_unit_charge_for_the_conduction_band_in_HSE06_eV": [12.2, 12.2, 4.4, 0.0, 0.0, 0.0]}, "states": [{"charge": 1, "net_spin_μB": 0, "structure_in_HSE06": {"point_group_within_0.1_Å": "m", "in_words": "One Ga has 3 N at 1.94 to 1.96 Å, and lies on a site of Al, which in the perfect crystal has 4 neighbours at a mean 1.89 Å. A site of N, which in the perfect crystal has 4 neighbours at a mean 1.89 Å, is empty, with 1 Ga at 1.80 Å and 3 Al at 1.96 to 2.05 Å from its middle.", "nearest_atoms_Å": ["Ga -0.74 0.43 0.28", "N -0.79 2.28 -0.30", "N -2.37 -0.45 -0.30", "N -0.79 0.46 2.24", "Al 0.73 -2.29 0.33", "Al 2.35 0.51 0.33", "Al 0.73 -0.42 -2.33"]}, "Bader_charges_and_volumes_in_HSE06": "Ga +0.80 e and 15.6 Å³; the perfect host's Al +2.48 e and 3.7 Å³; the perfect host's N -2.48 e and 17.0 Å³", "elastic_dipole_eV": {"HSE06": [-3.3, -2.4, 7.5, -0.5, 0.8, 0.8], "DD-r²SCAN": [-3.5, -2.5, 7.6, -0.5, 0.9, 0.9], "r²SCAN": [-3.2, -2.3, 7.7, -0.5, 0.8, 0.9]}, "relaxation_volume_Å3": {"HSE06": 0.8, "DD-r²SCAN": 0.7, "r²SCAN": 0.9}, "relaxation_volume_with_the_Fermi_level_at_the_conduction_band_Å3": {"HSE06": 7.8, "DD-r²SCAN": 7.7, "r²SCAN": 7.6}, "slopes_of_the_formation_energy": {"meV_per_%_of_biaxial_strain": {"(0 0 1)": {"HSE06": 100, "DD-r²SCAN": 102, "r²SCAN": 98}}, "meV_per_%_of_strain_under_uniaxial_stress": {"[1 0 0], [0 1 0]": {"HSE06": 41, "DD-r²SCAN": 43, "r²SCAN": 41}, "[1 1 0]": {"HSE06": 23, "DD-r²SCAN": 23, "r²SCAN": 22}}}}, {"charge": 0, "net_spin_μB": 1, "structure_in_HSE06": {"point_group_within_0.04_Å": "1", "in_words": "One Ga has 3 N at 1.97 to 1.99 Å, and lies on a site of Al, which in the perfect crystal has 4 neighbours at a mean 1.89 Å. A site of N, which in the perfect crystal has 4 neighbours at a mean 1.89 Å, is empty, with 3 Al at 1.82 to 1.92 Å and 1 Ga at 1.83 Å from its middle. The largest moments, in μB, are 0.23 on Ga, 0.12 on Al and 0.11 on Al.", "nearest_atoms_Å": ["Ga -0.73 0.46 0.32", "Al 2.23 0.41 0.24", "Al 0.78 -2.23 0.21", "Al 0.78 -0.51 -2.24", "N -0.84 2.31 -0.33", "N -0.86 0.47 2.30", "N -2.38 -0.46 -0.32"]}, "Bader_charges_and_volumes_in_HSE06": "Ga +0.87 e and 13.9 Å³", "elastic_dipole_eV": {"HSE06": [0.3, 1.3, 2.0, 2.1, -2.2, -2.7], "DD-r²SCAN": [0.3, 1.4, 1.9, 2.2, -2.3, -2.7], "r²SCAN": [2.2, -0.3, 1.8, 1.5, -2.5, -2.1]}, "relaxation_volume_Å3": {"HSE06": 1.0, "DD-r²SCAN": 0.9, "r²SCAN": 0.9}, "slopes_of_the_formation_energy": {"meV_per_%_of_biaxial_strain": {"(0 0 1)": {"HSE06": -5, "DD-r²SCAN": -6, "r²SCAN": -9}}, "meV_per_%_of_strain_under_uniaxial_stress": {"[1 0 0]": {"HSE06": 5, "DD-r²SCAN": 4, "r²SCAN": -19}, "[1 1 0]": {"HSE06": 25, "DD-r²SCAN": 25, "r²SCAN": 29}, "[0 1 0]": {"HSE06": -35, "DD-r²SCAN": -36, "r²SCAN": -19}}}}, {"charge": -1, "net_spin_μB": 0, "structure_in_HSE06": {"point_group_within_0.1_Å": "m", "in_words": "One Ga has 3 N at 2.00 to 2.03 Å, and lies 0.22 Å from a site of Al, which in the perfect crystal has 4 neighbours at a mean 1.89 Å. A site of N, which in the perfect crystal has 4 neighbours at a mean 1.89 Å, is empty, with 3 Al at 1.74 to 1.84 Å and 1 Ga at 1.79 Å from its middle.", "nearest_atoms_Å": ["Ga 0.08 0.05 -0.89", "Al 1.38 0.79 1.34", "Al -0.19 -1.74 1.60", "Al -1.60 0.71 1.60", "N 1.64 0.95 -1.76", "N -0.08 -1.84 -1.62", "N -1.63 0.85 -1.62"]}, "Bader_charges_and_volumes_in_HSE06": "Ga +0.52 e and 15.2 Å³", "elastic_dipole_eV": {"HSE06": [4.4, 1.6, 3.4, -3.1, -5.3, 2.4], "DD-r²SCAN": [4.0, 1.5, 3.7, -3.1, -5.4, 2.2], "r²SCAN": [3.5, 1.3, 3.6, -2.9, -5.0, 1.9]}, "relaxation_volume_Å3": {"HSE06": 2.4, "DD-r²SCAN": 2.3, "r²SCAN": 2.2}, "relaxation_volume_with_the_Fermi_level_at_the_conduction_band_Å3": {"HSE06": -4.6, "DD-r²SCAN": -4.8, "r²SCAN": -4.6}, "slopes_of_the_formation_energy": {"meV_per_%_of_biaxial_strain": {"(0 0 1)": {"HSE06": -41, "DD-r²SCAN": -35, "r²SCAN": -28}}, "meV_per_%_of_strain_under_uniaxial_stress": {"[1 0 0], [1 1 0]": {"HSE06": -32, "DD-r²SCAN": -29, "r²SCAN": -24}, "[0 1 0]": {"HSE06": 21, "DD-r²SCAN": 20, "r²SCAN": 18}}}}], "levels": [{"transition": "(+1/0)", "above_the_valence_band_eV": {"HSE06": 4.08, "DD-r²SCAN": 4.58, "r²SCAN": 3.43}, "growth_of_its_distance_from_the_valence_band_meV_per_GPa": {"HSE06": 1, "DD-r²SCAN": 1, "r²SCAN": 0}, "growth_of_its_distance_from_the_conduction_band_meV_per_GPa": {"HSE06": 43, "DD-r²SCAN": 43, "r²SCAN": 42}}, {"transition": "(0/-1)", "notes": ["These charges' lowest forms are different centres, on unlike sites, along unlike axes or with their parts exchanged. So this level and its shifts hold only if the defect can move from one to the other."], "above_the_valence_band_eV": {"HSE06": 4.49, "DD-r²SCAN": 5.16, "r²SCAN": 3.96}, "growth_of_its_distance_from_the_valence_band_meV_per_GPa": {"HSE06": 9, "DD-r²SCAN": 9, "r²SCAN": 8}, "growth_of_its_distance_from_the_conduction_band_meV_per_GPa": {"HSE06": 35, "DD-r²SCAN": 35, "r²SCAN": 34}}], "agreement_of_the_methods": "Each of the defect's volumes and slopes has 3 methods. Of the 18 that aren't close to zero, they differ on the sign of 1 (the uniaxial slope for the charge 0 on [1 0 0]), and their range is a median 12% of the largest size. They agree on the order of the charges' volumes.", "series_in_HSE06": {"hydrostatic_pressure": {"volume_change_%": [-1.5, 0.0, 1.5], "pressure_GPa": [3.27, 0.0, -3.08], "band_gap_eV": [5.761, 5.623, 5.485], "charge_+1": {"change_in_formation_energy_meV": [12, 0, -21], "the_same_at_the_conduction_band_meV": [151, 0, -158], "mean_distance_from_Ga_to_its_3_nearest_N_Å": [1.938, 1.947, 1.956], "mean_distance_from_an_empty_site_of_N_to_its_neighbours_Å": [1.923, 1.944, 1.965]}, "charge_0": {"change_in_formation_energy_meV": [14, 0, -24], "mean_distance_from_Ga_to_its_3_nearest_N_Å": [1.969, 1.98, 1.991], "mean_distance_from_an_empty_site_of_N_to_its_neighbours_Å": [1.837, 1.857, 1.876]}, "charge_-1": {"change_in_formation_energy_meV": [41, 0, -52], "mean_distance_from_Ga_to_its_3_nearest_N_Å": [2.007, 2.02, 2.034], "mean_distance_from_an_empty_site_of_N_to_its_neighbours_Å": [1.787, 1.803, 1.819]}, "(+1/0)_above_the_valence_band_eV": [4.077, 4.075, 4.072], "(0/-1)_between_different_centres_above_the_valence_band_eV": [4.52, 4.493, 4.465]}, "biaxial_strain_on_(0 0 1)": {"strain_%": [-2.0, -1.0, 0.0, 1.0, 2.0], "stress_GPa": [-10.51, -5.05, 0.0, 4.65, 8.92], "volume_change_per_unit_strain": 1.42, "band_gap_eV": [6.014, 5.84, 5.623, 5.405, 5.189], "rise_of_the_valence_top_beyond_its_mean_slope_meV": [28, -2, 0, -4, -15], "charge_+1": {"change_in_formation_energy_meV": [-213, -112, 0, 85, 144], "the_same_at_the_conduction_band_meV": [179, 105, 0, -132, -290], "mean_distance_from_Ga_to_its_3_nearest_N_Å": [1.933, 1.94, 1.947, 1.954, 1.962], "mean_distance_from_an_empty_site_of_N_to_its_neighbours_Å": [1.906, 1.925, 1.944, 1.964, 1.984]}, "charge_0": {"change_in_formation_energy_meV": [-94, -20, 0, -40, -109], "mean_distance_from_Ga_to_its_3_nearest_N_Å": [1.96, 1.97, 1.98, 1.989, 1.999], "mean_distance_from_an_empty_site_of_N_to_its_neighbours_Å": [1.828, 1.842, 1.857, 1.869, 1.887]}, "charge_-1": {"change_in_formation_energy_meV": [-96, 5, 0, -72, -196], "mean_distance_from_Ga_to_its_3_nearest_N_Å": [1.996, 2.007, 2.02, 2.038, 2.058], "mean_distance_from_an_empty_site_of_N_to_its_neighbours_Å": [1.764, 1.782, 1.803, 1.822, 1.839]}, "(+1/0)_above_the_valence_band_eV": [4.194, 4.167, 4.075, 3.951, 3.822], "(0/-1)_between_different_centres_above_the_valence_band_eV": [4.49, 4.518, 4.493, 4.46, 4.405]}, "uniaxial_stress_along_[1 0 0]_unless_another_is_named": {"strain_%": [-1.0, 0.0, 1.0], "stress_GPa": [-3.53, 0.0, 3.35], "volume_change_per_unit_strain": 0.51, "band_gap_eV": [5.698, 5.623, 5.544], "charge_+1": {"direction": ["[1 0 0]", null, "[1 1 0]"], "change_in_formation_energy_meV": [-45, 0, 19], "the_same_at_the_conduction_band_meV": [31, 0, -59], "mean_distance_from_Ga_to_its_3_nearest_N_Å": [1.946, 1.947, 1.952], "mean_distance_from_an_empty_site_of_N_to_its_neighbours_Å": [1.937, 1.944, 1.952]}, "charge_0": {"direction": ["[1 1 0]", null, "[0 1 0]"], "change_in_formation_energy_meV": [-34, 0, -44], "mean_distance_from_Ga_to_its_3_nearest_N_Å": [1.974, 1.98, 1.983], "mean_distance_from_an_empty_site_of_N_to_its_neighbours_Å": [1.85, 1.857, 1.861]}, "charge_-1": {"direction": ["[0 1 0]", null, "[1 0 0]"], "change_in_formation_energy_meV": [-26, 0, -44], "mean_distance_from_Ga_to_its_3_nearest_N_Å": [2.016, 2.02, 2.027], "mean_distance_from_an_empty_site_of_N_to_its_neighbours_Å": [1.798, 1.803, 1.811]}, "(+1/0)_above_the_valence_band_eV": [4.086, 4.075, 4.013], "(0/-1)_between_different_centres_above_the_valence_band_eV": [4.501, 4.493, 4.493]}}, "run_times": ["HSE06 relaxation and search for lower states of the perfect supercell, in the DFT code (300 atoms): 30 s on one H100.", "HSE06 relaxation and search for lower states, in the DFT code, 3 runs (299 atoms): 32 to 44 s each on one H100.", "HSE06 relaxations and searches for lower states under strain of the perfect supercell, in the DFT code, 5 runs (300 atoms): 50 to 97 s each on one H200.", "HSE06 relaxations and searches for lower states under strain, in the DFT code, 3 runs (299 atoms): 203 to 277 s each on one H100.", "DD-r²SCAN relaxation and search for lower states of the perfect supercell, in the DFT code (300 atoms): 43 s on one H200.", "DD-r²SCAN relaxation and search for lower states, in the DFT code, 3 runs (299 atoms): 48 to 60 s each on one H100.", "r²SCAN relaxation and search for lower states of the perfect supercell, in the DFT code (300 atoms): 66 s on 16 vCPUs (AMD EPYC).", "r²SCAN relaxation and search for lower states, in the DFT code, 3 runs (299 atoms): 144 to 599 s each on 16 vCPUs (Intel Xeon)."]}